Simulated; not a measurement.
{"formula": "NiPdAs", "space_group": "Pnma", "property": "Bader charges", "method": {"name": "r²SCAN, with Bader's analysis of the density", "program": "our DFT code", "known_error": "In our tests on over 100 crystals, our DFT code's and VASP's mean charges of an element differed by 0.01 e in the median, and by about 0.3 e at most, in perchlorates, where our DFT code's match a calculation with all the electrons."}, "notes": ["A Bader charge is not an oxidation state: in a salt it's usually smaller, and in an alloy it also counts how the atoms share the space.", "Our own script averages the atoms' charges, and gives any maximum of the density on a bond between two like atoms of a non-metal or metalloid to those atoms.", "Electrons between the atoms, as in an electride, count as an atom's unless the density has a maximum there."], "structure": {"cell": {"a": 8.106, "b": 3.537, "c": 5.899}, "sites": [["Ni", "4c", 0.1128, 0.25, 0.0148], ["Pd", "4c", 0.4157, 0.25, 0.8528], ["As", "4c", 0.3426, 0.25, 0.2673]], "relaxed_in": "r²SCAN", "starting_structure": "a guess, made by putting other elements into another crystal's structure, and relaxing or resizing it with learned potentials"}, "values": {"mean_charges_e": {"Ni": 0.13, "Pd": -0.1, "As": -0.03}, "mean_basin_volumes_Å3": {"Ni": 10.6, "Pd": 16.0, "As": 15.8}}, "ground_state": {"method": "r²SCAN", "program": "our DFT code", "energy_above_hull_meV_per_atom": 0, "magnetic_order": "none"}, "run_times": {"this_property": ["Our DFT code, r²SCAN single point with Bader charges (12 atoms, 528 k-points): 1.9 min on 4 vCPUs (Intel Xeon)."]}}